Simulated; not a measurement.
{"material": "R-3m RbSmS₂(10-14) on P-4m2 Si₃Ge(210) [diamond structure (310)]", "family": "junctions of semiconductors and insulators", "design": {"substrate": "Si3Ge", "film": "RbSmS2", "fit": 1}, "method": "One abrupt interface between two stoichiometric slabs in vacuum, at 0 K, with the film strained to the substrate. Indices are on the axes of each space group's standard setting. Each crystal was relaxed beforehand in r²SCAN+rVV10 in VASP. The learned potential PET-MAD ranked its faces and endings, and with D3 chose the arrangement, and but for magnetic metals and some other magnets set the film's thinning and inner displacements and each slab's far face, which DFT holds as they are. r²SCAN+rVV10 in our DFT code (PAW, 480 eV, dipole correction) relaxed up to 6 Å on each side of the interface, and the same atoms of each slab alone, for up to three pairs of endings. The values are those of the pair with the highest work of separation less the cost of its two cuts, which is the potential's less what the bare slabs gain in DFT. Band edges are those of the unstrained bulk crystals in HSE06, plus any spin–orbit shift from r²SCAN in VASP, lined up by the atoms' potentials in each slab's middle, and followed to the interface along any field there.", "check_against_measurements": {"summary": "The valence offsets were compared with published measurements on 103 pairs, whatever face was measured, and the conduction offsets on 40, many of them derived from measured gaps. They were 0.91 and 0.93 eV off (root mean square). Half of the valence offsets were within 0.38 eV, but 19 missed by over 1 eV, and the worst by 3.9 eV. Sorted afterwards, those with a face that is said to be made neutral by a partly filled plane, or with a warning of a field, did no better than predicting no change, and those with a gap of over 6 eV were about 1.2 eV off. The work and the dipole are unchecked. About a fifth of the library was added after this comparison: most of its magnets, ordered alloys and semimetals, every crystal of over 24 atoms, and those with Pr, Nd or a noble gas.", "properties": {"valence offset": {"bar": "missed, with a mean error in a change of 0.92 eV, against a bar of 0.35 and 1.76 for predicting no change", "least_change_taken_as_resolved": "0.95 eV"}, "conduction offset": {"bar": "missed, with a mean error in a change of 0.70 eV, against a bar of 0.35 and 1.42 for predicting no change", "least_change_taken_as_resolved": "0.95 eV"}}}, "known_limit": "Where our DFT code holds a lanthanide's 4f shell in the core, it uses pslibrary's PAW files with an added f projector. That projector was set by agreement with VASP, so a repeat in VASP isn't wholly independent.", "warnings": ["Under this face, Si₃Ge's ordered cell has planes with unlike shares of Si and Ge, where a random alloy's are alike. So its bare levels and the values belong to this ordering and ending, and needn't be the alloy's.", "The 4f electrons of Sm are held in the core, as for a trivalent atom, by pslibrary's PAW files with an added f projector that was set by agreement with VASP.", "Si₃Ge is a small ordered cell, which stands for a crystal whose mixed atoms are usually disordered. Its gap and band edges may differ from a random one's by a few tenths of an eV.", "Nothing tests how far the two crystals would react in time, or whether this interface could be grown. Other faces, endings or oxygen contents can give very different values."], "caution": "Some of these results are doubtful; see the notes after them.", "substrate": {"formula": "Si3Ge", "space_group": "P-4m2", "lattice_lengths_A": [3.868, 3.868, 5.496], "face": "(210)", "cells_in_the_ending": 1, "outer_planes_before_relaxing": "Si, SiGe at 0.9 Å, Si₂ at 1.7 Å, SiGe at 2.6 Å (the cut goes through a plane of Si₂, and leaves it partly filled, with Si)", "on_the_relaxed_bare_face": "each element's outermost atom lies at a depth of 0.0 Å for Si and 1.1 Å for Ge", "hse06_gap_eV": 0.82, "r2scan_rvv10_gap_without_spin_orbit_coupling_eV": 0.47, "spin_orbit_coupling_included": true, "bare_ionisation_energy_eV": 5.1, "bare_electron_affinity_eV": 4.27}, "film": {"formula": "RbSmS2", "space_group": "R-3m", "lattice_lengths_A": [4.138, 4.138, 22.897], "face": "(10-14)", "cells_in_the_ending": 1, "outer_planes_before_relaxing": "RbSmS, S at 0.4 Å", "on_the_relaxed_bare_face": "each element's outermost atom lies at a depth of 0.0 Å for Rb, 0.1 Å for S and 0.5 Å for Sm", "note": "The lattice lengths are the unstrained crystal's, and the bare levels the strained film's.", "hse06_gap_eV": 3.09, "r2scan_rvv10_gap_without_spin_orbit_coupling_eV": 2.55, "spin_orbit_coupling_included": true, "bare_ionisation_energy_eV": 5.04, "bare_electron_affinity_eV": 1.95}, "fit": "4 cells of RbSmS₂(10-14) on 3 of Si₃Ge(210), with [20-2-1] along [1-20], in 142.6 Å² and 270 atoms; the film is strained by −0.4% and −4.0% in the plane and +1.1% along its normal", "values": {"valence_offset_eV": -1.28, "conduction_offset_eV": 0.99, "work_of_separation_J_per_m2": 0.64, "shortest_distance_across_A": 2.24, "interface_dipole_eV": -1.33, "alignment": "straddling (type I), with the lower conduction edge in Si₃Ge and the higher valence edge in Si₃Ge"}, "standard_errors": {}, "definitions": {"valence_offset_eV": "The film's valence edge less the substrate's.", "conduction_offset_eV": "The film's conduction edge less the substrate's.", "work_of_separation_J_per_m2": "The energy to part the interface into two relaxed slabs, with the film still strained.", "shortest_distance_across_A": "The shortest distance between an atom of the substrate and one of the film.", "interface_dipole_eV": "How far joining raises the film's levels against the substrate's, from where a common vacuum level puts them."}, "search": ["the learned potential PET-MAD, with D3's dispersion, relaxed 32 placings, and has a work of separation of 0.76 J/m² for this one", "Si₃Ge ends, before relaxing and in one cell of its face, in Si, SiGe at 0.9 Å, Si₂ at 1.7 Å, SiGe at 2.6 Å (the cut goes through a plane of Si₂, and leaves it partly filled, with Si)", "RbSmS₂ ends, before relaxing and in one cell of its face, in RbSmS, S at 0.4 Å", "Si₃Ge's indices are on its ordered cell's axes, and its (210) is the (310) face of its parent diamond structure", "the far face of Si₃Ge, away from the interface, is capped with hydrogen, which the count of atoms includes", "the potential has no spin, and was given Y in place of Sm"], "other_endings": [], "bonding": "shortest distance across 2.24 Å (S–Si, the film's atom first); contacts within 1.17 times their covalent radii and 0.7 Å of both atoms' shortest: S–Si 2.1 per nm² at 2.24–2.27 Å, Sm–Si 2.8 per nm² at 2.92–3.33 Å, Rb–Ge 2.8 per nm² at 3.22–3.50 Å, Rb–Si 0.7 per nm² at 3.72 Å", "structure": {"cell_A": [[0.0, 8.649, 0.0], [-16.488, 0.0, 0.0], [0.0, 0.0, 56.0]], "symbols": "Si Ge Si Si Si Ge Si Si Si Ge Si Si Si Ge Si Si Si Ge Si Si Si Ge Si Si Si Ge Si Si Si Ge Si Si Si Ge Si Si Si Ge Si Si Si Ge Si Si Si Ge Si Si Si Ge Si Si H H H H H H Si Ge Si Si Si Ge Si Si Si Ge Si Si Si Ge Si Si Si Ge Si Si Si Ge Si Si Si Ge Si Si Si Ge Si Si Si Ge Si Si Si Ge Si Si Si Ge Si Si Si Ge Si Si Si Ge Si Si H H H H H H Si Ge Si Si Si Ge Si Si Si Ge Si Si Si Ge Si Si Si Ge Si Si Si Ge Si Si Si Ge Si Si Si Ge Si Si Si Ge Si Si Si Ge Si Si Si Ge Si Si Si Ge Si Si Si Ge Si Si H H H H H H S Rb Sm S S Rb Sm S S Rb Sm S S Rb Sm S S Rb Sm S S Rb Sm S S Rb Sm S S Rb Sm S S Rb Sm S S Rb Sm S S Rb Sm S S Rb Sm S S Rb Sm S S Rb Sm S S Rb Sm S S Rb Sm S S Rb Sm S S Rb Sm S S Rb Sm S S Rb Sm S S Rb Sm S S Rb Sm S S Rb Sm S S Rb Sm S", "substrate_atoms": 174, "positions_from_the_learned_potential_A": [[-8.0, 4.6, 8.47], [-10.89, 1.83, 9.32], [-9.6, 6.06, 9.36], [-8.3, 7.75, 10.29], [-6.9, 3.45, 10.2], [-10.99, 5.16, 11.08], [-9.6, 0.88, 11.08], [-8.24, 2.6, 11.94], [-6.89, 6.9, 11.96], [-11.0, 0.0, 12.8], [-9.58, 4.33, 12.81], [-8.24, 6.05, 13.68], [-6.91, 1.73, 13.67], [-10.99, 3.46, 14.54], [-9.59, 7.78, 14.54], [-8.24, 0.86, 15.4], [-6.9, 5.19, 15.4], [-10.99, 6.92, 16.27], [-9.59, 2.59, 16.27], [-8.24, 4.32, 17.13], [-6.9, 0.0, 17.13], [-10.99, 1.73, 18.0], [-9.59, 6.05, 18.0], [-8.24, 7.78, 18.86], [-6.9, 3.46, 18.86], [-10.99, 5.19, 19.73], [-9.59, 0.86, 19.73], [-8.24, 2.59, 20.59], [-6.9, 6.92, 20.59], [-10.99, 0.0, 21.46], [-9.59, 4.32, 21.46], [-8.24, 6.05, 22.32], [-6.9, 1.73, 22.32], [-10.99, 3.46, 23.19], [-9.59, 7.78, 23.19], [-8.24, 0.86, 24.05], [-6.9, 5.19, 24.05], [-10.99, 6.92, 24.92], [-9.59, 2.59, 24.92], [-8.27, 4.32, 25.72], [-6.89, 0.01, 25.74], [-10.97, 1.69, 26.63], [-9.6, 6.0, 26.65], [-8.26, 7.74, 27.4], [-7.0, 3.44, 27.44], [-10.97, 5.12, 28.39], [-9.64, 0.69, 28.35], [-8.3, 2.48, 29.14], [-6.68, 7.18, 28.97], [-10.91, 8.38, 30.16], [-9.93, 3.83, 30.19], [-6.43, 2.07, 30.55], [-6.97, 5.46, 7.83], [-8.51, 3.71, 7.4], [-11.56, 0.76, 8.48], [-9.94, 2.55, 8.37], [-10.45, 6.64, 8.28], [-7.45, 8.23, 9.17], [-2.5, 4.6, 8.47], [-5.39, 1.83, 9.32], [-4.1, 6.06, 9.36], [-2.81, 7.75, 10.29], [-1.4, 3.45, 10.2], [-5.5, 5.16, 11.08], [-4.1, 0.88, 11.08], [-2.75, 2.6, 11.94], [-1.4, 6.9, 11.96], [-5.51, 0.0, 12.8], [-4.08, 4.33, 12.81], [-2.74, 6.05, 13.68], [-1.41, 1.73, 13.67], [-5.5, 3.46, 14.54], [-4.09, 7.78, 14.54], [-2.75, 0.86, 15.4], [-1.4, 5.19, 15.4], [-5.5, 6.92, 16.27], [-4.09, 2.59, 16.27], [-2.75, 4.32, 17.13], [-1.4, 0.0, 17.13], [-5.5, 1.73, 18.0], [-4.09, 6.05, 18.0], [-2.75, 7.78, 18.86], [-1.4, 3.46, 18.86], [-5.5, 5.19, 19.73], [-4.09, 0.86, 19.73], [-2.75, 2.59, 20.59], [-1.4, 6.92, 20.59], [-5.5, 0.0, 21.46], [-4.09, 4.32, 21.46], [-2.75, 6.05, 22.32], [-1.4, 1.73, 22.32], [-5.5, 3.46, 23.19], [-4.09, 7.78, 23.19], [-2.75, 0.86, 24.05], [-1.4, 5.19, 24.05], [-5.5, 6.92, 24.92], [-4.09, 2.59, 24.92], [-2.71, 4.32, 25.81], [-1.38, 0.03, 25.81], [-5.51, 1.73, 26.63], [-4.12, 5.98, 26.68], [-2.75, 7.73, 27.47], [-1.39, 3.56, 27.66], [-5.63, 5.14, 28.43], [-4.1, 0.78, 28.31], [-2.98, 2.64, 29.2], [-1.15, 7.18, 29.07], [-5.29, 8.6, 30.22], [-4.74, 3.83, 30.25], [-1.55, 2.32, 31.0], [-1.47, 5.46, 7.83], [-3.02, 3.71, 7.4], [-6.07, 0.76, 8.48], [-4.45, 2.55, 8.37], [-4.95, 6.64, 8.28], [-1.96, 8.23, 9.17], [-13.49, 4.6, 8.47], [-16.38, 1.83, 9.32], [-15.1, 6.06, 9.36], [-13.8, 7.75, 10.29], [-12.4, 3.45, 10.2], [-0.0, 5.16, 11.08], [-15.09, 0.88, 11.08], [-13.74, 2.6, 11.94], [-12.39, 6.9, 11.96], [-0.01, 0.0, 12.8], [-15.08, 4.33, 12.81], [-13.74, 6.05, 13.68], [-12.4, 1.73, 13.67], [0.0, 3.46, 14.54], [-15.09, 7.78, 14.54], [-13.74, 0.86, 15.4], [-12.39, 5.19, 15.4], [0.0, 6.92, 16.27], [-15.09, 2.59, 16.27], [-13.74, 4.32, 17.13], [-12.39, 0.0, 17.13], [0.0, 1.73, 18.0], [-15.09, 6.05, 18.0], [-13.74, 7.78, 18.86], [-12.39, 3.46, 18.86], [0.0, 5.19, 19.73], [-15.09, 0.86, 19.73], [-13.74, 2.59, 20.59], [-12.39, 6.92, 20.59], [0.0, 0.0, 21.46], [-15.09, 4.32, 21.46], [-13.74, 6.05, 22.32], [-12.39, 1.73, 22.32], [0.0, 3.46, 23.19], [-15.09, 7.78, 23.19], [-13.74, 0.86, 24.05], [-12.39, 5.19, 24.05], [0.0, 6.92, 24.92], [-15.09, 2.59, 24.92], [-13.75, 4.34, 25.78], [-12.42, 8.65, 25.8], [-16.45, 1.79, 26.76], [-15.1, 6.09, 26.67], [-13.79, 7.84, 27.56], [-12.36, 3.43, 27.45], [-16.29, 5.26, 28.62], [-15.0, 1.03, 28.59], [-13.52, 2.8, 29.39], [-12.6, 6.68, 29.21], [-0.27, 0.42, 30.1], [-14.3, 4.96, 30.18], [-11.54, 2.08, 30.61], [-12.46, 5.46, 7.83], [-14.01, 3.71, 7.4], [-0.57, 0.76, 8.48], [-15.44, 2.55, 8.37], [-15.95, 6.64, 8.28], [-12.95, 8.23, 9.17], [-5.09, 5.74, 48.55], [-7.14, 8.32, 48.6], [-7.15, 4.06, 48.09], [-9.21, 2.18, 48.07], [-7.15, 4.01, 45.46], [-5.08, 6.53, 45.33], [-5.09, 2.14, 45.31], [-7.15, 0.34, 45.07], [-5.09, 2.28, 42.54], [-7.15, 4.74, 42.31], [-7.15, 0.41, 42.31], [-9.21, 7.19, 42.07], [-7.15, 0.45, 39.47], [-5.09, 2.91, 39.24], [-5.09, 7.23, 39.24], [-7.15, 5.37, 39.0], [-5.1, 7.29, 36.51], [-7.16, 1.15, 36.17], [-7.16, 5.46, 36.22], [-9.23, 3.64, 35.87], [-7.13, 5.61, 33.47], [-4.99, 8.06, 33.36], [-5.01, 3.9, 33.18], [-7.1, 2.08, 32.69], [-9.21, 5.74, 48.55], [-11.27, 8.32, 48.6], [-11.27, 4.06, 48.09], [-13.33, 2.18, 48.07], [-11.27, 4.01, 45.46], [-9.21, 6.53, 45.33], [-9.21, 2.14, 45.31], [-11.27, 0.34, 45.07], [-9.21, 2.28, 42.54], [-11.27, 4.74, 42.31], [-11.27, 0.41, 42.31], [-13.33, 7.19, 42.07], [-11.27, 0.45, 39.47], [-9.21, 2.91, 39.24], [-9.21, 7.23, 39.24], [-11.27, 5.37, 39.0], [-9.19, 7.31, 36.48], [-11.32, 1.13, 36.1], [-11.29, 5.51, 36.21], [-13.32, 3.7, 35.96], [-11.33, 5.7, 33.49], [-9.13, 8.11, 33.0], [-9.3, 3.99, 33.13], [-11.45, 2.09, 32.86], [-13.33, 5.74, 48.55], [-15.39, 8.32, 48.6], [-15.39, 4.06, 48.09], [-0.96, 2.18, 48.07], [-15.39, 4.01, 45.46], [-13.33, 6.53, 45.33], [-13.33, 2.14, 45.31], [-15.39, 0.34, 45.07], [-13.33, 2.28, 42.54], [-15.39, 4.74, 42.31], [-15.39, 0.41, 42.31], [-0.96, 7.19, 42.07], [-15.39, 0.45, 39.47], [-13.33, 2.91, 39.24], [-13.33, 7.23, 39.24], [-15.39, 5.37, 39.0], [-13.33, 7.33, 36.52], [-15.34, 1.16, 36.22], [-15.37, 5.51, 36.29], [-0.96, 3.64, 36.07], [-15.45, 5.71, 33.62], [-13.45, 8.06, 32.53], [-13.5, 3.92, 33.2], [-15.32, 2.02, 33.12], [-0.96, 5.74, 48.55], [-3.02, 8.32, 48.6], [-3.03, 4.06, 48.09], [-5.09, 2.18, 48.07], [-3.03, 4.01, 45.46], [-0.96, 6.53, 45.33], [-0.97, 2.14, 45.31], [-3.03, 0.34, 45.07], [-0.96, 2.28, 42.54], [-3.03, 4.74, 42.31], [-3.03, 0.41, 42.31], [-5.09, 7.19, 42.07], [-3.03, 0.45, 39.47], [-0.96, 2.91, 39.24], [-0.96, 7.23, 39.24], [-3.03, 5.37, 39.0], [-0.98, 7.32, 36.52], [-3.0, 1.14, 36.22], [-3.01, 5.46, 36.26], [-5.08, 3.62, 35.92], [-2.95, 5.58, 33.54], [-0.94, 8.07, 33.26], [-0.82, 3.8, 33.37], [-2.88, 1.9, 32.79]], "relaxed_positions_A": [[-8.0, 4.6, 8.47], [-10.89, 1.83, 9.32], [-9.6, 6.06, 9.36], [-8.3, 7.75, 10.29], [-6.9, 3.45, 10.2], [-10.99, 5.16, 11.08], [-9.6, 0.88, 11.08], [-8.24, 2.6, 11.94], [-6.89, 6.9, 11.96], [-11.0, 0.0, 12.8], [-9.58, 4.33, 12.81], [-8.24, 6.05, 13.68], [-6.91, 1.73, 13.67], [-10.99, 3.46, 14.54], [-9.59, 7.78, 14.54], [-8.24, 0.86, 15.4], [-6.9, 5.19, 15.4], [-10.99, 6.92, 16.27], [-9.59, 2.59, 16.27], [-8.24, 4.32, 17.13], [-6.9, 0.0, 17.13], [-10.99, 1.73, 18.0], [-9.59, 6.05, 18.0], [-8.24, 7.78, 18.86], [-6.9, 3.46, 18.86], [-10.99, 5.19, 19.73], [-9.59, 0.86, 19.73], [-8.24, 2.59, 20.59], [-6.9, 6.92, 20.59], [-10.99, 0.0, 21.46], [-9.59, 4.32, 21.46], [-8.24, 6.05, 22.32], [-6.9, 1.73, 22.32], [-10.99, 3.46, 23.19], [-9.59, 7.78, 23.19], [-8.24, 0.86, 24.05], [-6.9, 5.19, 24.05], [-10.99, 6.92, 24.92], [-9.59, 2.59, 24.92], [-8.27, 4.32, 25.71], [-6.87, 0.01, 25.74], [-10.97, 1.7, 26.64], [-9.6, 5.99, 26.64], [-8.25, 7.73, 27.41], [-7.0, 3.45, 27.43], [-10.94, 5.1, 28.39], [-9.59, 0.71, 28.34], [-8.28, 2.51, 29.16], [-6.56, 7.21, 28.89], [-11.0, 8.42, 30.05], [-9.92, 3.85, 30.18], [-6.39, 2.07, 30.53], [-6.97, 5.46, 7.83], [-8.51, 3.71, 7.4], [-11.56, 0.76, 8.48], [-9.94, 2.55, 8.37], [-10.45, 6.64, 8.28], [-7.45, 8.23, 9.17], [-2.5, 4.6, 8.47], [-5.39, 1.83, 9.32], [-4.1, 6.06, 9.36], [-2.81, 7.75, 10.29], [-1.4, 3.45, 10.2], [-5.5, 5.16, 11.08], [-4.1, 0.88, 11.08], [-2.75, 2.6, 11.94], [-1.4, 6.9, 11.96], [-5.51, 0.0, 12.8], [-4.08, 4.33, 12.81], [-2.74, 6.05, 13.68], [-1.41, 1.73, 13.67], [-5.5, 3.46, 14.54], [-4.09, 7.78, 14.54], [-2.75, 0.86, 15.4], [-1.4, 5.19, 15.4], [-5.5, 6.92, 16.27], [-4.09, 2.59, 16.27], [-2.75, 4.32, 17.13], [-1.4, 0.0, 17.13], [-5.5, 1.73, 18.0], [-4.09, 6.05, 18.0], [-2.75, 7.78, 18.86], [-1.4, 3.46, 18.86], [-5.5, 5.19, 19.73], [-4.09, 0.86, 19.73], [-2.75, 2.59, 20.59], [-1.4, 6.92, 20.59], [-5.5, 0.0, 21.46], [-4.09, 4.32, 21.46], [-2.75, 6.05, 22.32], [-1.4, 1.73, 22.32], [-5.5, 3.46, 23.19], [-4.09, 7.78, 23.19], [-2.75, 0.86, 24.05], [-1.4, 5.19, 24.05], [-5.5, 6.92, 24.92], [-4.09, 2.59, 24.92], [-2.71, 4.31, 25.81], [-1.36, 0.03, 25.8], [-5.52, 1.74, 26.63], [-4.13, 5.98, 26.66], [-2.77, 7.72, 27.46], [-1.39, 3.55, 27.65], [-5.6, 5.1, 28.41], [-4.11, 0.78, 28.29], [-2.98, 2.64, 29.17], [-1.17, 7.16, 29.06], [-5.23, 8.58, 30.24], [-4.71, 3.86, 30.26], [-1.57, 2.36, 30.99], [-1.47, 5.46, 7.83], [-3.02, 3.71, 7.4], [-6.07, 0.76, 8.48], [-4.45, 2.55, 8.37], [-4.95, 6.64, 8.28], [-1.96, 8.23, 9.17], [-13.49, 4.6, 8.47], [-16.38, 1.83, 9.32], [-15.1, 6.06, 9.36], [-13.8, 7.75, 10.29], [-12.4, 3.45, 10.2], [-0.0, 5.16, 11.08], [-15.09, 0.88, 11.08], [-13.74, 2.6, 11.94], [-12.39, 6.9, 11.96], [-0.01, 0.0, 12.8], [-15.08, 4.33, 12.81], [-13.74, 6.05, 13.68], [-12.4, 1.73, 13.67], [0.0, 3.46, 14.54], [-15.09, 7.78, 14.54], [-13.74, 0.86, 15.4], [-12.39, 5.19, 15.4], [0.0, 6.92, 16.27], [-15.09, 2.59, 16.27], [-13.74, 4.32, 17.13], [-12.39, 0.0, 17.13], [0.0, 1.73, 18.0], [-15.09, 6.05, 18.0], [-13.74, 7.78, 18.86], [-12.39, 3.46, 18.86], [0.0, 5.19, 19.73], [-15.09, 0.86, 19.73], [-13.74, 2.59, 20.59], [-12.39, 6.92, 20.59], [0.0, 0.0, 21.46], [-15.09, 4.32, 21.46], [-13.74, 6.05, 22.32], [-12.39, 1.73, 22.32], [0.0, 3.46, 23.19], [-15.09, 7.78, 23.19], [-13.74, 0.86, 24.05], [-12.39, 5.19, 24.05], [0.0, 6.92, 24.92], [-15.09, 2.59, 24.92], [-13.75, 4.34, 25.8], [-12.4, 8.65, 25.8], [-16.47, 1.8, 26.76], [-15.11, 6.11, 26.68], [-13.77, 7.85, 27.56], [-12.35, 3.44, 27.47], [-16.29, 5.23, 28.63], [-14.97, 1.05, 28.58], [-13.53, 2.83, 29.42], [-12.6, 6.64, 29.19], [-0.35, 0.48, 29.99], [-14.32, 5.0, 30.15], [-11.54, 2.11, 30.62], [-12.46, 5.46, 7.83], [-14.01, 3.71, 7.4], [-0.57, 0.76, 8.48], [-15.44, 2.55, 8.37], [-15.95, 6.64, 8.28], [-12.95, 8.23, 9.17], [-5.07, 5.85, 48.68], [-7.13, 8.43, 48.74], [-7.13, 4.17, 48.22], [-9.19, 2.29, 48.2], [-7.13, 4.11, 45.59], [-5.07, 6.64, 45.47], [-5.07, 2.25, 45.44], [-7.13, 0.45, 45.2], [-5.07, 2.39, 42.68], [-7.13, 4.84, 42.44], [-7.13, 0.52, 42.44], [-9.19, 7.3, 42.21], [-7.13, 0.56, 39.61], [-5.07, 3.02, 39.37], [-5.07, 7.34, 39.37], [-7.13, 5.47, 39.14], [-5.08, 7.4, 36.58], [-7.15, 1.2, 36.25], [-7.14, 5.53, 36.31], [-9.21, 3.65, 35.93], [-7.1, 5.67, 33.49], [-5.0, 8.11, 33.42], [-4.98, 3.92, 33.22], [-7.08, 2.04, 32.67], [-9.19, 5.85, 48.68], [-11.25, 8.43, 48.74], [-11.25, 4.17, 48.22], [-13.31, 2.29, 48.2], [-11.25, 4.11, 45.59], [-9.19, 6.64, 45.47], [-9.19, 2.25, 45.44], [-11.25, 0.45, 45.2], [-9.19, 2.39, 42.68], [-11.25, 4.84, 42.44], [-11.25, 0.52, 42.44], [-13.31, 7.3, 42.21], [-11.25, 0.56, 39.61], [-9.19, 3.02, 39.37], [-9.19, 7.34, 39.37], [-11.25, 5.47, 39.14], [-9.17, 7.42, 36.53], [-11.3, 1.18, 36.15], [-11.27, 5.57, 36.28], [-13.3, 3.71, 35.99], [-11.3, 5.74, 33.49], [-9.14, 8.11, 32.94], [-9.25, 3.98, 33.16], [-11.39, 2.01, 32.85], [-13.31, 5.85, 48.68], [-15.37, 8.43, 48.74], [-15.38, 4.17, 48.22], [-0.95, 2.29, 48.2], [-15.37, 4.11, 45.59], [-13.31, 6.64, 45.47], [-13.31, 2.25, 45.44], [-15.37, 0.45, 45.2], [-13.31, 2.39, 42.68], [-15.37, 4.84, 42.44], [-15.37, 0.52, 42.44], [-0.95, 7.3, 42.21], [-15.37, 0.56, 39.61], [-13.31, 3.02, 39.37], [-13.31, 7.34, 39.37], [-15.37, 5.47, 39.14], [-13.31, 7.42, 36.58], [-15.32, 1.21, 36.28], [-15.35, 5.57, 36.36], [-0.94, 3.64, 36.15], [-15.42, 5.77, 33.63], [-13.46, 8.07, 32.52], [-13.46, 3.92, 33.17], [-15.32, 1.99, 33.13], [-0.95, 5.85, 48.68], [-3.0, 8.43, 48.74], [-3.01, 4.17, 48.22], [-5.07, 2.29, 48.2], [-3.01, 4.11, 45.59], [-0.94, 6.64, 45.47], [-0.95, 2.25, 45.44], [-3.01, 0.45, 45.2], [-0.95, 2.39, 42.68], [-3.01, 4.84, 42.44], [-3.01, 0.52, 42.44], [-5.07, 7.3, 42.21], [-3.01, 0.56, 39.61], [-0.95, 3.02, 39.37], [-0.95, 7.34, 39.37], [-3.01, 5.47, 39.14], [-0.96, 7.42, 36.58], [-2.98, 1.2, 36.29], [-2.99, 5.53, 36.35], [-5.06, 3.63, 36.01], [-2.94, 5.67, 33.59], [-0.93, 8.1, 33.27], [-0.82, 3.83, 33.4], [-2.9, 1.91, 32.77]], "largest_force_eV_per_A": 0.054}, "notes_on_the_results": {"warnings": ["Si₃Ge's bare levels, and so the dipole, are those of its partly filled plane, and may be far from a real surface's. So may the line-up, where the crystals hardly bond.", "The joined cell has next to no gap in r²SCAN, so the offsets depend on how the states there are filled."]}, "run_times": ["structure search with the learned potential PET-MAD and D3 (270 atoms): 607 s on 16 vCPUs (Intel Xeon).", "r²SCAN+rVV10 potentials and edges of a bulk crystal in our DFT code, 2 runs (4 atoms): 4 to 11 s each on 16 vCPUs (AMD EPYC).", "HSE06 band edges of a bulk crystal in our DFT code (4 atoms): 7 s on 16 vCPUs (AMD EPYC).", "HSE06 band edges of a bulk crystal in our DFT code (4 atoms): 29 s on 16 vCPUs (AMD EPYC).", "r²SCAN+rVV10 relaxation of a slab in our DFT code, 3 runs (96 to 270 atoms): 172 to 1,887 s each on 16 vCPUs (AMD EPYC, Intel Xeon).", "r²SCAN+rVV10 single point of a slab in our DFT code (270 atoms): 320 s on 60 vCPUs (Intel Xeon).", "r²SCAN+rVV10 single point of a slab in our DFT code, 2 runs (96 to 174 atoms): 47 to 126 s each on 16 vCPUs (AMD EPYC, Intel Xeon)."]}